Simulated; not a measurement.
{"capacitor": "A film of polar (Pca2₁) Hf₀.₅Zr₀.₅O₂ (001), 8 cation planes thick, at the polar bulk's lattice, between O-ended IrO₂(100) electrodes, polarised upwards, with one O moved from the film's outermost layer into the electrode at the top face", "model": "It's a periodic stack at 0 K, which starts as one domain with abrupt, coherent interfaces, though the search may move their outermost anions. One slab of the electrode joins the film's top to the next image's bottom, which shorts the capacitor. The cell's area is 79.2 Å², each plane has 6 of the film's cations, and the electrodes are strained onto it. The alloy is one ordered arrangement, with the same composition in every layer, so its gap can differ from a random alloy's. Unless a change is named, the film starts stoichiometric, with each face ending in half of a plane of O, one for each outermost cation. Polarisation is counted from the cubic fluorite's, with every O kept between its two planes of cations.", "method": "Plane-wave PAW DFT in VASP 6.6.1 at 520 eV, with 2 irreducible k-points, Gaussian smearing of 0.15 eV and no spin. For each face the learned potential PET-MAD proposed structures, from a basin-hopping search of the registry and the outermost atoms' places, at one orientation of the electrode. Where it found several low ones, they were ranked by three DFT steps each, in a film of 6 cation planes whose middle was held as in the bulk. The whole stack's atoms and its third cell vector were then relaxed in r²SCAN+rVV10, with PET-MAD proposing the steps. Every other method is a single point on that structure. In that relaxed stack PET-MAD tried 18 anions to take and 24 places for the atom. After three DFT steps its best starts had 0.57 eV, 0.00 eV, 0.76 eV, 0.33 eV (where the defect left its sort of site) and 1.01 eV over the one that was relaxed in r²SCAN+rVV10, as a neutral cell. The defect repeats every 79 Å² (1.3×10¹⁴ cm⁻²), with its nearest image 5.2 Å away. A defect can trade electrons with the electrodes, and a charged one is then a sheet of charge, which can cost more than a dilute one would. No atom enters or leaves the cell. Where atoms took each other's sites, the defect is given where it ended. The emptied site is carried with the cation planes beside it. The bands' shifts are those of the electrostatic potential at the cations. A barrier is the distance from the Fermi level to the film's band edge, extrapolated to its outermost cations along the straight line of the electrostatic potential at its middle's atoms, whose slope is the field. In a polar (001) fluorite that line is fitted with a tail from each face, which falls to 31% a plane, so its field is the one that the middle would have without the faces' distortions. r²SCAN+rVV10's edges are those of a crystal that repeats the film's middle, on a Γ-centred mesh and without spin–orbit coupling. A layer's offset is null where it lacks a fifth or more of the bulk's anions. The outermost layer has the O on both sides of the outermost cations.", "known_errors": "Against measurements of which electrode takes more oxygen from Hf₀.₅Zr₀.₅O₂, three of four pairs are in the right order, which just misses our mark. TiN rightly comes before RuO₂, Mo and Pt, but W wrongly comes after Pt, by 0.3 eV (9%). Faces of nearly the same energy can have very different barriers, and the search can miss a lower one. Between HfO₂, Hf₀.₅Zr₀.₅O₂ and ZrO₂ on one electrode, beyond the usual shift between those films, 30% of the barriers differed by over 0.25 eV (14% of their mean), and the worst by 2.5 eV, which can reverse the change on switching. So such a difference may come from the face that was found, and not from the film or electrode.", "numerical_checks": "The relaxation took 9 DFT points, and left a largest force of 0.023 eV/Å. A single point with spin ended with moments of up to 0.52 µB, on Ir, and an energy 0.086 eV a cell lower.", "the_film's_bulk": {"lattice": "stress-free", "atoms_in_its_cell": 12, "that_cell's_r²SCAN+rVV10_edges_A": [5.245, 5.035, 5.057], "angles_deg": [90.0, 90.0, 90.0], "gaps_eV": {"r²SCAN+rVV10": 4.59, "PBEsol": 4.03, "LDA": 3.97, "RPBE": 4.14, "TASK": 5.33, "HSE06": 5.75}, "the_polar_phase's_r²SCAN+rVV10_polarisation_across_the_film_uC_per_cm2": 54.7, "its_PBEsol_optical_permittivity": 5.22}, "the_electrodes": {"crystal": "rutile IrO₂", "face": "O-ended IrO₂(100)", "r²SCAN+rVV10_bulk_a_b_c_A": [4.493, 4.493, 3.176], "principal_strains_to_fit_the_film_percent": [-2.9, -4.7], "atomic_planes": 15, "atoms_in_its_first_plane": {"O": 6}}, "energy_to_make_it_eV": {"r²SCAN+rVV10": 5.3, "PBEsol": 5.12, "LDA": 5.35, "RPBE": 4.72, "the_methods_agree_in_sign": "yes", "PBEsol_on_a_finer_k-mesh": 5.12, "r²SCAN+rVV10_with_spin": 5.34}, "without_the_defect": {"outcome": "It stays polar, with 58% of the bulk's polarisation across its middle, though at a face it became distorted.", "r²SCAN+rVV10_barriers_at_the_bottom_and_top_eV": {"for_electrons": [3.6, 1.8], "for_holes": [0.99, 2.79]}, "r²SCAN+rVV10_upward_field_MV_per_cm": -10.2}, "r²SCAN+rVV10_surroundings": {"the_emptied_site": {"height_above_the_bottom_cation_plane_A": 18.86, "its_nearest_atoms_before_A": "Ir 2.03; Zr 2.05; Hf 2.10; O 2.44; O 2.63; O 2.69; O 2.76; O 2.78", "and_after_A": "O 2.03; Zr 2.08; Ir 2.18; O 2.32; O 2.35; O 2.81; O 2.82; O 2.85"}, "the_moved_or_added_atom": {"height_above_the_bottom_cation_plane_A": 20.8, "its_nearest_atoms_A": "O 1.44; Ir 1.88; O 2.46; O 2.59; O 2.59; Ir 2.61; O 2.62; O 2.77", "Bader_charge_e": -0.45, "depth_past_the_electrode's_first_plane_of_metal_A": 0.52}, "electrons_that_the_electrode's_own_atoms_gain_at_the_bottom_and_top_by_Bader": [-0.01, 0.55], "cation_planes_from_the_bottom": {"height_A": [0.0, 2.46, 5.08, 7.61, 10.16, 12.7, 15.25, 17.72], "cations'_offset_above_their_layer's_anions_A": [null, 0.09, 0.18, 0.18, 0.19, 0.18, 0.18, null], "that_offset_in_the_bulk_A": [0.29, 0.29, 0.29, 0.29, 0.29, 0.29, 0.29, 0.29], "states_at_the_Fermi_level_per_eV_and_cation": [0.05, 0.003, 0.00037, 2.4e-05, 1.4e-05, 0.00014, 0.002, 0.046], "cations'_mean_Bader_charge_e": [2.65, 2.67, 2.67, 2.67, 2.67, 2.67, 2.66, 2.61], "that_offset_without_the_defect_A": [null, 0.09, 0.18, 0.18, 0.18, 0.18, 0.17, null], "the_defect's_shift_of_the_bands_against_the_Fermi_level_eV": [0.0, 0.01, 0.03, 0.03, 0.03, 0.02, 0.0, 0.05]}}, "r²SCAN+rVV10_structure": {"formula": "O156Hf24Zr24Ir30", "cell_A": [[5.245, 0.0, 0.0], [0.005, 15.105, 0.0], [2.169, 3.747, 32.582]], "only_these_atoms_are_printed": "those within 4.5 Å of the defect", "the_emptied_site_x_y_z_A": [1.89, 13.54, 18.86], "atoms_x_y_z_A": "Zr 2.25 12.65 15.32; Hf 4.91 14.97 15.40; O 0.73 11.41 16.02; O 1.07 1.24 16.13; O 3.43 11.19 16.26; O 3.68 1.22 16.60; O 3.81 8.62 16.62; O 3.62 13.79 16.65; O 1.01 13.82 16.70; Hf 4.88 12.33 17.52; Zr 2.31 0.12 17.71; Hf 5.21 7.50 17.74; Zr 2.64 4.76 17.80; Zr 2.34 10.03 17.94; O 1.58 6.36 18.43; O 0.70 0.98 18.67; O 1.25 11.63 18.68; O 4.29 5.92 18.73; O 3.93 11.10 18.79; O 3.89 3.47 18.83; O 0.53 9.01 18.86; O 2.93 8.66 19.27; O 4.86 13.51 19.29; O 3.19 0.98 19.34; Ir 2.90 6.78 19.97; Ir 4.95 4.40 20.25; Ir 1.59 1.84 20.30; Ir 5.10 11.81 20.31; Ir 3.33 14.30 20.32; Ir 1.47 9.48 20.53; O 4.45 7.46 20.80; O 3.30 5.12 21.04; O 3.46 12.55 21.19; O 1.75 0.08 21.19; O 1.73 7.67 21.29; O 5.16 10.15 21.39; O 0.88 12.67 21.81; O 0.79 5.19 21.81; O 4.33 0.14 21.82; O 2.56 10.13 22.03; O 4.24 7.55 22.22; Ir 0.73 14.48 22.66; Ir 2.44 4.42 22.66; Ir 2.46 11.94 22.76; Ir 0.75 6.92 22.84; Ir 4.19 9.42 22.90; O 2.38 6.16 23.61; O 0.59 8.69 23.71; O 4.99 6.19 24.34; O 3.20 8.68 24.38"}, "notes_on_the_results": {"doubts": ["In this stack, the top electrode's plane 1, counted from the film, rearranged, with atoms 0.4 Å (rms) from its crystal's sites.", "At one face or both, the electrode's atoms moved by a median of up to 0.6 Å against the film, so the energy includes its sliding or rearranging."]}, "run_times": ["r²SCAN+rVV10 relaxation of the film's bulk crystal in VASP (12 atoms): 974 s on 32 vCPUs (AMD EPYC).", "r²SCAN+rVV10, PBEsol, LDA, RPBE, TASK band edges of the film's bulk crystal in VASP (12 atoms): 110 s on 32 vCPUs (AMD EPYC).", "HSE06 band edges of the film's bulk crystal in VASP (12 atoms): 2,856 s on 32 vCPUs (AMD EPYC).", "r²SCAN+rVV10 Berry phases and PBEsol optical permittivity of the film's bulk crystal in VASP (12 atoms): 1,084 s on 32 vCPUs (AMD EPYC).", "r²SCAN+rVV10 relaxation of an electrode's bulk crystal in VASP (6 atoms): 997 s on 16 vCPUs (AMD EPYC).", "search for an interface's structure with the learned potential PET-MAD, 2 runs (162 atoms): 953 to 1,200 s each on 32 vCPUs (AMD EPYC).", "first relaxation of a capacitor with the learned potential PET-MAD, 8 runs (198 to 234 atoms): 18 to 46 s each on 8 vCPUs (AMD EPYC).", "r²SCAN+rVV10 relaxation of a capacitor in VASP, with steps from PET-MAD, 15 runs (198 to 234 atoms): 1,757 to 7,704 s each on 32 vCPUs (AMD EPYC, Intel Xeon).", "search for a defect's site with the learned potential PET-MAD, 4 runs (234 atoms): 494 to 595 s each on 32 vCPUs (AMD EPYC, Intel Xeon).", "r²SCAN+rVV10 single point of a capacitor in VASP, with Bader charges by critic2, 2 runs (234 atoms): 1,601 to 1,632 s each on 32 vCPUs (AMD EPYC).", "PBEsol, LDA, RPBE single points of a capacitor in VASP, 2 runs (234 atoms): 1,470 to 1,897 s each on 32 vCPUs (AMD EPYC, Intel Xeon).", "PBEsol single point of a capacitor in VASP, 2 runs (234 atoms): 1,647 to 2,792 s each on 32 vCPUs (AMD EPYC).", "r²SCAN+rVV10 single point of a capacitor with spin in VASP, 2 runs (234 atoms): 3,053 to 8,295 s each on 32 vCPUs (AMD EPYC, Intel Xeon).", "tighter r²SCAN+rVV10 single point of a capacitor with spin in VASP (234 atoms): 7,747 s on 32 vCPUs (AMD EPYC).", "TASK single point of a capacitor in VASP (234 atoms): 2,068 s on 32 vCPUs (AMD EPYC).", "r²SCAN+rVV10 band edges and Berry phase of a crystal that repeats the film's middle in VASP (12 atoms): 101 s on 32 vCPUs (AMD EPYC)."]}